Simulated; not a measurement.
{"property": "local vibrational modes of a defect", "host": "α-Al₂O₃", "formula": "Al2O3", "defect": "S on a site of O", "symbol": "S_O", "charge": "0", "space_group_of_the_host": "R-3c", "series": ["Local modes of an atom on a site of O in α-Al₂O₃", "Local modes of S_O in α-Al₂O₃, by charge", "Local modes of S_O(0) across hosts"], "method": "Every value is calculated by DFT, and not measured, in the plane-wave PAW program VASP 6.6.1, and is in the meta-GGA r²SCAN unless it's under another method's name. The cell has 80 sites, on the lattice of r²SCAN in our DFT code, with one mean-value k-point, a cutoff of 500 eV and the PAW files Al, O_GW_new and S_GW. Each run began with a rough one in PBEsol. The form and spin that it starts from were the lowest at this charge in HSE06, in a search of many sites, shapes and spins in our DFT code, in which this charge is stable for some Fermi levels. That leaves out states whose carrier spreads into the host's bands. Such a search misses a lower form in about 4% of cases. r²SCAN relaxed that start, and moved the light atom (S#1) by ±0.02 Å along three axes. The other force constants began as the perfect supercell's in r²SCAN, with guessed springs for new bonds. Those that a local mode needs were then calculated, by further moves along it, until at least 95% of it lay along calculated moves. That analysis is by our own code. To compare methods, the screened hybrid HSE06 and the GGAs PBEsol and RPBE were each set to relax the defect in that cell, and to move one light atom there along its stiffest axis. All keep that one lattice. Each method's own would change its values. There is no dispersion term, spin–orbit coupling, temperature or zero-point expansion of the lattice.", "lab_check": "For modes of heavier atoms, r²SCAN passed a check against 45 measured lines in semiconductors, with none in an oxide. It found no mode for one. Its harmonic values of the rest were 2.0% off on average and 9% at worst, and its changes between defects in one host were 8% off, with the right sign in 269 of the 270 that were over 3%. HSE06 was about 2% off, and PBEsol and RPBE 3 to 4% too low. Over both H and heavier atoms, 45 isotope shifts were 4.6% off. Most of the measured lines were read in abstracts, reviews and tables, and no mode in a gap of the host's bands was among them.", "known_error": "In 95 defects in oxides, nitrides and other crystals with wide gaps, a cell of about twice this size changed local modes by 0.5% on average and 2.6% at most, but for one that relaxed otherwise. A 2×2×2 k-mesh changed those of about 120 defects by 0.2% on average and 3% at most. Harder PAW files at 950 eV changed 115 defects' modes by 0.5% on average and 7% at most. Moving every atom changed three defects' by at most 0.2%. A mode near a band's edge can count as local in one cell and not in another, and one can be missed if it's weakly localised, above all in a gap, or if it lies mostly on a displaced neighbour. Under 1,000 cm⁻¹ HSE06's values, which come from its forces, are now and then rough. ", "definitions": "A local mode here lies outside the perfect crystal's phonon bands (over 1% above their top, or in a gap and 2.5% clear of them), and has at least 30% of its kinetic energy on the light atoms and their neighbours. The defect's other atoms may have modes of their own, which are given apart, and only where they were calculated and lie over 2% above the bands. The point group is that of the atoms within about 3 Å of the defect, to 0.05 Å. Modes that it makes degenerate are given as one, at their mean, since the cell's shape and its k-points can split them, and can lower the point group too. Wavenumbers are harmonic unless they're called anharmonic, and are for each element's commonest isotope. Whether a mode shows in infrared absorption or Raman scattering isn't calculated. A light atom's force constants and own wavenumbers are with every other atom held, along its three principal axes, and aren't lines of a spectrum. Its quartiles are those of the wavenumbers among which its kinetic energy along that axis is shared once all atoms move. Inside the host's bands these are rough, since they rest mostly on the perfect crystal's force constants, and are no sharp lines. A small v is a vacancy.", "structure_in_r²SCAN": {"shape": "One S lies on a 4-fold site of O, with 4 Al at 2.09 to 2.18 Å and 2 O at 2.68 Å.", "point_group": "C2", "atoms_Å": {"S#1": "0.000 0.000 0.000", "Al#2": "1.856 -0.029 0.960", "Al#3": "-0.904 -1.621 -0.960", "Al#4": "-0.787 1.450 1.420", "Al#5": "-0.862 1.407 -1.420"}, "largest_force_left_eV/Å": 0.005}, "electrons_in_r²SCAN": {"net_spin_μB": 0, "least_gap_within_one_spin_at_the_k_point_eV": 6.93, "energies_of_other_net_spins_above_it_unrelaxed_eV": {"2 μB": 7.33}}, "top_of_the_host's_phonon_bands_in_r²SCAN": "877 cm⁻¹, from the force constants of a perfect cell of 190 sites. Those lack the long-range field of the longest longitudinal optical waves, which may lie higher, or in a gap. Without that field a gap among the optical bands can also close, and a mode in it then isn't listed.", "local_modes": "In r²SCAN none was found about S#1, whose motion is shared among the host's own modes, or only weakly localised.", "light_atoms_in_r²SCAN": [{"atom": "S#1", "neighbours_Å": {"Al#2": 2.089, "Al#3": 2.09, "Al#4": 2.177, "Al#5": 2.177}, "principal_axes": [{"axis": "0.66 0.38 0.65", "force_constant_eV/Å²": 41.0, "own_wavenumber_cm⁻¹": 590, "quartiles_cm⁻¹": [330, 680, 750]}, {"axis": "0.50 -0.87 0.00", "force_constant_eV/Å²": 30.0, "own_wavenumber_cm⁻¹": 505, "quartiles_cm⁻¹": [310, 460, 650]}, {"axis": "-0.57 -0.33 0.76", "force_constant_eV/Å²": 13.2, "own_wavenumber_cm⁻¹": 335, "quartiles_cm⁻¹": [200, 240, 420]}]}], "own_wavenumber_of_S#1_along_its_stiffest_axis": {"by_method_cm⁻¹": {"r²SCAN": 590, "HSE06": 584, "PBEsol": 579, "RPBE": 587}, "methods'_range_as_%_of_their_mean": 2.0}, "bonds_by_method_Å": {"mean from S#1 to Al#2 and Al#3": {"r²SCAN": 2.09, "HSE06": 2.092, "PBEsol": 2.09, "RPBE": 2.087}}, "host_crystal": {"primitive_cell_Å": ["-4.7596 0.0000 0.0000", "2.3798 -4.1219 0.0000", "-2.3798 1.3740 4.3321"], "supercell_matrices": {"80 sites": [[-2, -2, 0], [-2, 0, 0], [0, 0, -2]]}}, "run_times": ["r²SCAN relaxation, force constants and local modes, in VASP, in the small cell (80 atoms): 722 s on 16 vCPUs (AMD EPYC).", "HSE06 relaxation and displacements, in VASP, in the small cell (80 atoms): 742 s on 16 vCPUs (AMD EPYC).", "PBEsol relaxation and displacements, in VASP, in the small cell (80 atoms): 109 s on 16 vCPUs (AMD EPYC).", "RPBE relaxation and displacements, in VASP, in the small cell (80 atoms): 180 s on 16 vCPUs (AMD EPYC).", "r²SCAN single point at another spin, in VASP, in the small cell (80 atoms): 122 s on 16 vCPUs (AMD EPYC)."]}